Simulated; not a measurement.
{"formula": "Y4Ni2Ga5", "space_group": "P2/m", "property": "Bader charges", "method": {"name": "r²SCAN, with Bader's analysis of the density", "program": "our DFT code", "known_error": "In our tests on over 100 crystals, our DFT code's and VASP's mean charges of an element differed by 0.01 e in the median, and by about 0.3 e at most, in perchlorates, where our DFT code's match a calculation with all the electrons."}, "notes": ["Sites are numbered by element in the order of the structure's list, and are given only where an element's atoms differ by 0.05 e or more.", "A Bader charge is not an oxidation state: in a salt it's usually smaller, and in an alloy it also counts how the atoms share the space.", "Our own script averages the atoms' charges, and gives any maximum of the density on a bond between two like atoms of a non-metal or metalloid to those atoms.", "Electrons between the atoms, as in an electride, count as an atom's unless the density has a maximum there."], "values": {"mean_charges_e": {"Y": 1.57, "Ni": -1.14, "Ga": -0.8}, "charges_of_unlike_sites_e": {"Ga1": -0.68, "Ga2": -0.85, "Ga3": -0.82}, "mean_basin_volumes_Å3": {"Y": 16.0, "Ni": 18.9, "Ga": 24.1}}, "structure": {"cell": {"a": 6.897, "b": 3.623, "c": 8.912, "beta": 93.99}, "sites": [["Y", "2m", 0.2541, 0, 0.5598], ["Y", "2m", 0.3252, 0, 0.1335], ["Ni", "2n", 0.4344, 0.5, 0.3653], ["Ga", "1b", 0, 0.5, 0], ["Ga", "2n", 0.0629, 0.5, 0.3047], ["Ga", "2n", 0.3124, 0.5, 0.8388]], "relaxed_in": "r²SCAN", "starting_structure": "a guess, made by putting other elements into a known structure and scaling its cell"}, "ground_state": {"method": "r²SCAN", "program": "our DFT code", "energy_above_hull_meV_per_atom": 167, "magnetic_order": "none"}, "run_times": {"this_property": ["Our DFT code, r²SCAN single point with Bader charges (11 atoms, 392 k-points): 18 s on 16 vCPUs (AMD EPYC)."]}}